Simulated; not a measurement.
{"material": "P4/mmm K₂PtCl₄(100) on Fdd2 Ag₂O₃(110)", "family": "junctions of semiconductors and insulators", "design": {"substrate": "Ag2O3", "film": "K2PtCl4", "fit": 1}, "method": "One abrupt interface between two stoichiometric slabs in vacuum, at 0 K, with the film strained to the substrate. Indices are on the axes of each space group's standard setting. Each crystal was relaxed beforehand in r²SCAN+rVV10 in VASP. The learned potential PET-MAD ranked its faces and endings, and with D3 chose the arrangement, and but for magnetic metals and some other magnets set the film's thinning and inner displacements and each slab's far face, which DFT holds as they are. r²SCAN+rVV10 in our DFT code (PAW, 480 eV, dipole correction) relaxed up to 6 Å on each side of the interface, and the same atoms of each slab alone, for up to three pairs of endings. The values are those of the pair with the highest work of separation less the cost of its two cuts, which is the potential's less what the bare slabs gain in DFT. Band edges are those of the unstrained bulk crystals in HSE06, plus any spin–orbit shift from r²SCAN in VASP, lined up by the atoms' potentials in each slab's middle, and followed to the interface along any field there.", "check_against_measurements": {"summary": "The valence offsets were compared with published measurements on 103 pairs, whatever face was measured, and the conduction offsets on 40, many of them derived from measured gaps. They were 0.91 and 0.93 eV off (root mean square). Half of the valence offsets were within 0.38 eV, but 19 missed by over 1 eV, and the worst by 3.9 eV. Sorted afterwards, those with a face that is said to be made neutral by a partly filled plane, or with a warning of a field, did no better than predicting no change, and those with a gap of over 6 eV were about 1.2 eV off. The work and the dipole are unchecked. About a fifth of the library was added after this comparison: most of its magnets, ordered alloys and semimetals, every crystal of over 24 atoms, and those with Pr, Nd or a noble gas.", "properties": {"valence offset": {"bar": "missed, with a mean error in a change of 0.92 eV, against a bar of 0.35 and 1.76 for predicting no change", "least_change_taken_as_resolved": "0.95 eV"}, "conduction offset": {"bar": "missed, with a mean error in a change of 0.70 eV, against a bar of 0.35 and 1.42 for predicting no change", "least_change_taken_as_resolved": "0.95 eV"}}}, "known_limit": "Our DFT code often warns that a k-mesh, which is shifted off Γ, lacks the crystal's symmetry. For 107 bulk crystals with that warning, the HSE06 gaps were within 0.1 eV of VASP's. Its effect on the slabs is untested.", "warnings": ["Nothing tests how far the two crystals would react in time, or whether this interface could be grown. Other faces, endings or oxygen contents can give very different values."], "caution": "Some of these results are doubtful; see the notes after them.", "substrate": {"formula": "Ag2O3", "space_group": "Fdd2", "lattice_lengths_A": [10.478, 12.9, 3.621], "face": "(110)", "cells_in_the_ending": 1, "outer_planes_before_relaxing": "O, Ag at 0.7 Å, AgO₂ at 1.4 Å, AgO₂ at 2.7 Å (the cut goes through a plane of O₂, and leaves it partly filled, with O)", "on_the_relaxed_bare_face": "each element's outermost atom lies at a depth of 0.0 Å for O and 0.9 Å for Ag", "hse06_gap_eV": 1.7, "r2scan_rvv10_gap_without_spin_orbit_coupling_eV": 0.71, "spin_orbit_coupling_included": true, "bare_ionisation_energy_eV": 8.03, "bare_electron_affinity_eV": 6.33}, "film": {"formula": "K2PtCl4", "space_group": "P4/mmm", "lattice_lengths_A": [6.973, 6.973, 4.049], "face": "(100)", "cells_in_the_ending": 2, "outer_planes_before_relaxing": "K, Cl₄ at 1.9 Å", "on_the_relaxed_bare_face": "each element's outermost atom lies at a depth of 0.0 Å for K, 1.3 Å for Cl and 2.9 Å for Pt", "note": "The lattice lengths are the unstrained crystal's, and the bare levels the strained film's.", "hse06_gap_eV": 3.07, "r2scan_rvv10_gap_without_spin_orbit_coupling_eV": 2.06, "spin_orbit_coupling_included": true, "bare_ionisation_energy_eV": 5.05, "bare_electron_affinity_eV": 1.98}, "fit": "2 cells of K₂PtCl₄(100) on 2 of Ag₂O₃(110), with [010] along [001], in 60.2 Å² and 162 atoms; the film is strained by +3.9% and +2.6% in the plane and −1.4% along its normal", "values": {"valence_offset_eV": 0.36, "conduction_offset_eV": 1.73, "work_of_separation_J_per_m2": 0.51, "shortest_distance_across_A": 2.53, "interface_dipole_eV": -2.62, "alignment": "staggered (type II), with the lower conduction edge in Ag₂O₃ and the higher valence edge in K₂PtCl₄"}, "standard_errors": {}, "definitions": {"valence_offset_eV": "The film's valence edge less the substrate's.", "conduction_offset_eV": "The film's conduction edge less the substrate's.", "work_of_separation_J_per_m2": "The energy to part the interface into two relaxed slabs, with the film still strained.", "shortest_distance_across_A": "The shortest distance between an atom of the substrate and one of the film.", "interface_dipole_eV": "How far joining raises the film's levels against the substrate's, from where a common vacuum level puts them."}, "search": ["the learned potential PET-MAD, with D3's dispersion, relaxed 32 placings, and has a work of separation of 0.67 J/m² for this one", "Ag₂O₃ ends, before relaxing and in one cell of its face, in O, Ag at 0.7 Å, AgO₂ at 1.4 Å, AgO₂ at 2.7 Å (the cut goes through a plane of O₂, and leaves it partly filled, with O)", "K₂PtCl₄(100) is made neutral by a partly filled outer plane, and ends, before relaxing and in 2 cells of its face, in K, Cl₄ at 1.9 Å"], "other_endings": [], "bonding": "shortest distance across 2.53 Å (Cl–Ag, the film's atom first); contacts within 1.17 times their covalent radii and 0.7 Å of both atoms' shortest: Cl–Ag 1.7 per nm² at 2.53 Å, K–O 5.0 per nm² at 2.59–2.78 Å", "structure": {"cell_A": [[7.242, 0.0, 0.0], [0.0, 8.309, 0.0], [0.0, 0.0, 60.48]], "symbols": "O Ag O Ag O O Ag O Ag O O Ag O Ag O O Ag O Ag O O Ag O Ag O O Ag O Ag O O Ag O Ag O O Ag O Ag O O Ag O Ag O O Ag O Ag O O Ag O Ag O O Ag O Ag O O Ag O Ag O O Ag O Ag O O Ag O Ag O O Ag O Ag O O Ag O Ag O O Ag O Ag O O Ag O Ag O O Ag O Ag O O Ag O Ag O O Ag O Ag O O Ag O Ag O O Ag O Ag O K Cl Cl Cl Cl K Pt K Pt Cl Cl Cl Cl K K Cl Cl Cl Cl K Pt K Pt Cl Cl Cl Cl K K Cl Cl Cl Cl K Pt K Pt Cl Cl Cl Cl K", "substrate_atoms": 120, "positions_from_the_learned_potential_A": [[3.3, 2.69, 7.86], [1.52, 2.51, 8.58], [1.36, 4.85, 9.17], [1.6, 6.9, 9.42], [2.19, 0.57, 9.35], [0.46, 2.49, 10.5], [7.22, 4.43, 10.55], [3.27, 6.42, 10.68], [2.68, 1.22, 11.2], [1.44, 8.16, 11.91], [2.31, 4.09, 12.01], [2.73, 6.85, 12.62], [3.2, 1.68, 13.15], [0.0, 3.65, 13.39], [0.49, 5.61, 13.44], [2.3, 7.49, 14.5], [1.81, 1.15, 14.55], [1.4, 3.11, 14.78], [0.91, 6.24, 15.31], [3.28, 4.9, 16.01], [0.56, 0.75, 16.01], [0.91, 3.56, 16.7], [1.4, 6.69, 17.23], [1.81, 0.34, 17.46], [2.3, 2.31, 17.51], [0.49, 4.19, 18.57], [0.0, 6.16, 18.62], [3.21, 8.12, 18.85], [2.72, 2.94, 19.38], [1.47, 1.6, 20.07], [2.37, 5.75, 20.07], [2.72, 0.26, 20.77], [3.21, 3.39, 21.3], [0.0, 5.35, 21.53], [0.49, 7.32, 21.58], [2.3, 0.89, 22.64], [1.81, 2.86, 22.69], [1.4, 4.81, 22.92], [0.91, 7.95, 23.45], [3.28, 6.61, 24.14], [0.56, 2.45, 24.14], [0.91, 5.27, 24.83], [1.4, 0.09, 25.36], [1.81, 2.05, 25.59], [2.3, 4.02, 25.64], [0.53, 5.89, 26.71], [7.23, 7.85, 26.75], [3.22, 1.51, 26.97], [2.74, 4.65, 27.52], [1.5, 3.32, 28.28], [2.33, 7.51, 28.2], [2.72, 1.91, 28.93], [3.35, 5.16, 29.36], [0.12, 7.1, 29.7], [0.39, 0.81, 29.8], [2.45, 2.61, 30.83], [1.99, 4.7, 30.79], [1.54, 6.62, 31.02], [0.47, 2.35, 31.13], [0.59, 4.08, 32.06], [6.92, 2.69, 7.86], [5.14, 2.51, 8.58], [4.98, 4.85, 9.17], [5.22, 6.9, 9.42], [5.81, 0.57, 9.35], [4.08, 2.49, 10.5], [3.59, 4.43, 10.55], [6.89, 6.42, 10.68], [6.3, 1.22, 11.2], [5.07, 8.16, 11.91], [5.93, 4.09, 12.01], [6.35, 6.85, 12.62], [6.82, 1.68, 13.15], [3.63, 3.65, 13.39], [4.11, 5.61, 13.44], [5.92, 7.49, 14.5], [5.44, 1.15, 14.55], [5.02, 3.11, 14.78], [4.53, 6.24, 15.31], [6.9, 4.9, 16.01], [4.18, 0.75, 16.01], [4.53, 3.56, 16.7], [5.02, 6.69, 17.23], [5.44, 0.34, 17.46], [5.92, 2.31, 17.51], [4.11, 4.19, 18.57], [3.63, 6.16, 18.62], [6.83, 8.12, 18.85], [6.34, 2.94, 19.38], [5.09, 1.6, 20.07], [5.99, 5.75, 20.07], [6.34, 0.26, 20.77], [6.83, 3.39, 21.3], [3.63, 5.35, 21.53], [4.11, 7.32, 21.58], [5.92, 0.89, 22.64], [5.44, 2.86, 22.69], [5.02, 4.81, 22.92], [4.53, 7.95, 23.45], [6.9, 6.61, 24.14], [4.18, 2.45, 24.14], [4.53, 5.27, 24.83], [5.02, 0.09, 25.36], [5.44, 2.05, 25.59], [5.92, 4.02, 25.64], [4.12, 5.9, 26.69], [3.57, 7.86, 26.71], [6.8, 1.51, 27.01], [6.37, 4.65, 27.53], [5.02, 3.36, 28.18], [6.03, 7.45, 28.25], [6.11, 1.89, 28.89], [7.02, 5.1, 29.43], [3.76, 7.14, 29.53], [4.1, 0.75, 29.76], [5.75, 2.65, 30.8], [5.5, 4.73, 30.76], [5.2, 6.69, 30.85], [4.03, 2.35, 32.37], [3.99, 4.5, 31.97], [3.85, 3.09, 52.62], [2.16, 0.98, 51.29], [5.53, 0.98, 51.29], [2.16, 5.19, 51.29], [5.53, 5.19, 51.29], [0.22, 3.09, 49.61], [3.85, 0.99, 49.69], [0.23, 7.24, 49.7], [3.85, 5.19, 49.69], [5.51, 1.0, 48.06], [2.19, 1.0, 48.07], [5.51, 5.18, 48.07], [2.18, 5.18, 48.06], [3.85, 3.09, 46.27], [3.85, 7.25, 46.27], [2.18, 0.98, 44.44], [5.52, 1.05, 44.44], [2.18, 5.13, 44.44], [5.52, 5.21, 44.44], [0.23, 3.09, 42.83], [3.85, 1.02, 42.83], [0.23, 7.25, 42.83], [3.85, 5.17, 42.83], [5.52, 1.06, 41.22], [2.17, 0.97, 41.22], [5.52, 5.21, 41.22], [2.17, 5.13, 41.22], [3.85, 3.09, 39.4], [3.85, 7.25, 39.4], [2.12, 1.03, 37.51], [5.41, 1.01, 37.43], [2.17, 5.15, 37.73], [5.55, 5.19, 37.72], [0.15, 3.12, 35.89], [3.72, 1.06, 35.83], [0.22, 7.2, 35.98], [3.85, 5.15, 36.13], [5.33, 1.1, 34.16], [2.04, 1.1, 34.23], [5.51, 5.22, 34.53], [2.17, 5.05, 34.58], [3.56, 7.04, 32.82]], "relaxed_positions_A": [[3.3, 2.69, 7.86], [1.52, 2.51, 8.58], [1.36, 4.85, 9.17], [1.6, 6.9, 9.42], [2.19, 0.57, 9.35], [0.46, 2.49, 10.5], [7.22, 4.43, 10.55], [3.27, 6.42, 10.68], [2.68, 1.22, 11.2], [1.44, 8.16, 11.91], [2.31, 4.09, 12.01], [2.73, 6.85, 12.62], [3.2, 1.68, 13.15], [0.0, 3.65, 13.39], [0.49, 5.61, 13.44], [2.3, 7.49, 14.5], [1.81, 1.15, 14.55], [1.4, 3.11, 14.78], [0.91, 6.24, 15.31], [3.28, 4.9, 16.01], [0.56, 0.75, 16.01], [0.91, 3.56, 16.7], [1.4, 6.69, 17.23], [1.81, 0.34, 17.46], [2.3, 2.31, 17.51], [0.49, 4.19, 18.57], [0.0, 6.16, 18.62], [3.21, 8.12, 18.85], [2.72, 2.94, 19.38], [1.47, 1.6, 20.07], [2.37, 5.75, 20.07], [2.72, 0.26, 20.77], [3.21, 3.39, 21.3], [0.0, 5.35, 21.53], [0.49, 7.32, 21.58], [2.3, 0.89, 22.64], [1.81, 2.86, 22.69], [1.4, 4.81, 22.92], [0.91, 7.95, 23.45], [3.28, 6.61, 24.14], [0.56, 2.45, 24.14], [0.91, 5.27, 24.83], [1.4, 0.09, 25.36], [1.81, 2.05, 25.59], [2.3, 4.02, 25.64], [0.52, 5.89, 26.71], [7.25, 7.86, 26.77], [3.21, 1.51, 26.98], [2.75, 4.65, 27.51], [1.53, 3.31, 28.29], [2.36, 7.51, 28.2], [2.77, 1.92, 28.93], [3.33, 5.17, 29.37], [0.12, 7.08, 29.71], [0.36, 0.8, 29.82], [2.45, 2.59, 30.83], [2.0, 4.69, 30.81], [1.51, 6.61, 31.05], [0.48, 2.33, 31.14], [0.61, 4.05, 32.07], [6.92, 2.69, 7.86], [5.14, 2.51, 8.58], [4.98, 4.85, 9.17], [5.22, 6.9, 9.42], [5.81, 0.57, 9.35], [4.08, 2.49, 10.5], [3.59, 4.43, 10.55], [6.89, 6.42, 10.68], [6.3, 1.22, 11.2], [5.07, 8.16, 11.91], [5.93, 4.09, 12.01], [6.35, 6.85, 12.62], [6.82, 1.68, 13.15], [3.63, 3.65, 13.39], [4.11, 5.61, 13.44], [5.92, 7.49, 14.5], [5.44, 1.15, 14.55], [5.02, 3.11, 14.78], [4.53, 6.24, 15.31], [6.9, 4.9, 16.01], [4.18, 0.75, 16.01], [4.53, 3.56, 16.7], [5.02, 6.69, 17.23], [5.44, 0.34, 17.46], [5.92, 2.31, 17.51], [4.11, 4.19, 18.57], [3.63, 6.16, 18.62], [6.83, 8.12, 18.85], [6.34, 2.94, 19.38], [5.09, 1.6, 20.07], [5.99, 5.75, 20.07], [6.34, 0.26, 20.77], [6.83, 3.39, 21.3], [3.63, 5.35, 21.53], [4.11, 7.32, 21.58], [5.92, 0.89, 22.64], [5.44, 2.86, 22.69], [5.02, 4.81, 22.92], [4.53, 7.95, 23.45], [6.9, 6.61, 24.14], [4.18, 2.45, 24.14], [4.53, 5.27, 24.83], [5.02, 0.09, 25.36], [5.44, 2.05, 25.59], [5.92, 4.02, 25.64], [4.12, 5.91, 26.69], [3.6, 7.87, 26.72], [6.79, 1.51, 27.01], [6.39, 4.64, 27.52], [5.05, 3.36, 28.18], [6.06, 7.44, 28.26], [6.16, 1.92, 28.89], [6.99, 5.09, 29.45], [3.74, 7.13, 29.56], [4.07, 0.72, 29.84], [5.76, 2.65, 30.81], [5.49, 4.72, 30.79], [5.16, 6.67, 30.89], [4.01, 2.25, 32.31], [3.93, 4.45, 31.96], [3.85, 3.08, 52.61], [2.17, 0.97, 51.28], [5.54, 0.97, 51.28], [2.16, 5.18, 51.28], [5.53, 5.18, 51.28], [0.23, 3.08, 49.6], [3.85, 0.98, 49.68], [0.23, 7.23, 49.69], [3.85, 5.18, 49.68], [5.51, 0.99, 48.05], [2.19, 0.99, 48.06], [5.51, 5.17, 48.06], [2.19, 5.17, 48.05], [3.85, 3.08, 46.26], [3.85, 7.24, 46.26], [2.18, 0.97, 44.43], [5.52, 1.04, 44.43], [2.18, 5.12, 44.43], [5.52, 5.2, 44.43], [0.23, 3.08, 42.82], [3.85, 1.01, 42.82], [0.23, 7.24, 42.82], [3.85, 5.16, 42.82], [5.52, 1.05, 41.21], [2.18, 0.96, 41.21], [5.52, 5.2, 41.21], [2.18, 5.12, 41.21], [3.85, 3.08, 39.39], [3.85, 7.24, 39.39], [2.14, 1.0, 37.47], [5.42, 0.99, 37.39], [2.19, 5.15, 37.69], [5.54, 5.19, 37.66], [0.15, 3.1, 35.91], [3.74, 1.06, 35.81], [0.22, 7.16, 35.9], [3.84, 5.11, 36.07], [5.35, 1.12, 34.14], [2.05, 1.12, 34.21], [5.47, 5.11, 34.45], [2.15, 4.98, 34.53], [3.54, 7.04, 32.88]], "largest_force_eV_per_A": 0.073}, "notes_on_the_results": {"warnings": ["Alone, the slab of Ag₂O₃ carries a field, by which its bare levels were moved 0.20 eV.", "Alone, the slab of Ag₂O₃ has states deep in its gap, as a face that isn't fully reconstructed does. Its bare levels, the dipole and the work may therefore be far from a real surface's, and so may the line-up where the crystals hardly bond.", "K₂PtCl₄'s bare levels, and so the dipole, are those of its partly filled plane, and may be far from a real surface's. So may the line-up, where the crystals hardly bond.", "The joined cell has next to no gap in r²SCAN, so the offsets depend on how the states there are filled.", "The joined cell has rearranged, moving an atom of Ag in Ag₂O₃ by 1.3 Å, and another search could end elsewhere."]}, "run_times": ["structure search with the learned potential PET-MAD and D3 (162 atoms): 433 s on 16 vCPUs (AMD EPYC).", "r²SCAN+rVV10 potentials and edges of a bulk crystal in our DFT code, 2 runs (7 to 10 atoms): 5 to 10 s each on 16 vCPUs (AMD EPYC, Intel Xeon).", "HSE06 band edges of a bulk crystal in our DFT code, 2 runs (7 to 10 atoms): 10 to 29 s each on 16 vCPUs (Intel Xeon).", "r²SCAN+rVV10 relaxation of a slab in our DFT code, 3 runs (42 to 162 atoms): 42 to 328 s each on 16 vCPUs (AMD EPYC, Intel Xeon).", "r²SCAN+rVV10 single point of a slab in our DFT code, 3 runs (42 to 162 atoms): 40 to 345 s each on 16 vCPUs (AMD EPYC)."]}